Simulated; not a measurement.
{"material": "P6₃/mmc MoSe₂(0001) on P-3m1 La₂O₃(0001)", "family": "junctions of semiconductors and insulators", "design": {"substrate": "La2O3", "film": "MoSe2", "fit": 1}, "method": "One abrupt interface between two stoichiometric slabs in vacuum, at 0 K, with the film strained to the substrate. Indices are on the axes of each space group's standard setting. Each crystal was relaxed beforehand in r²SCAN+rVV10 in VASP. The learned potential PET-MAD ranked its faces and endings, and with D3 chose the arrangement, and but for magnetic metals and some other magnets set the film's thinning and inner displacements and each slab's far face, which DFT holds as they are. r²SCAN+rVV10 in our DFT code (PAW, 480 eV, dipole correction) relaxed up to 6 Å on each side of the interface, and the same atoms of each slab alone, for up to three pairs of endings. The values are those of the pair with the highest work of separation less the cost of its two cuts, which is the potential's less what the bare slabs gain in DFT. Band edges are those of the unstrained bulk crystals in HSE06, plus any spin–orbit shift from r²SCAN in VASP, lined up by the atoms' potentials in each slab's middle, and followed to the interface along any field there.", "check_against_measurements": {"summary": "The valence offsets were compared with published measurements on 103 pairs, whatever face was measured, and the conduction offsets on 40, many of them derived from measured gaps. They were 0.91 and 0.93 eV off (root mean square). Half of the valence offsets were within 0.38 eV, but 19 missed by over 1 eV, and the worst by 3.9 eV. Sorted afterwards, those with a face that is said to be made neutral by a partly filled plane, or with a warning of a field, did no better than predicting no change, and those with a gap of over 6 eV were about 1.2 eV off. The work and the dipole are unchecked. About a fifth of the library was added after this comparison: most of its magnets, ordered alloys and semimetals, every crystal of over 24 atoms, and those with Pr, Nd or a noble gas.", "properties": {"valence offset": {"bar": "missed, with a mean error in a change of 0.92 eV, against a bar of 0.35 and 1.76 for predicting no change", "least_change_taken_as_resolved": "0.95 eV"}, "conduction offset": {"bar": "missed, with a mean error in a change of 0.70 eV, against a bar of 0.35 and 1.42 for predicting no change", "least_change_taken_as_resolved": "0.95 eV"}}}, "warnings": ["Nothing tests how far the two crystals would react in time, or whether this interface could be grown. Other faces, endings or oxygen contents can give very different values."], "substrate": {"formula": "La2O3", "space_group": "P-3m1", "lattice_lengths_A": [3.924, 3.924, 6.077], "face": "(0001)", "cells_in_the_ending": 1, "outer_planes_before_relaxing": "O, La at 0.7 Å, O at 2.1 Å", "on_the_relaxed_bare_face": "each element's outermost atom lies at a depth of 0.0 Å for O and 0.6 Å for La", "hse06_gap_eV": 5.27, "r2scan_rvv10_gap_without_spin_orbit_coupling_eV": 4.18, "spin_orbit_coupling_included": true, "bare_ionisation_energy_eV": 6.37, "bare_electron_affinity_eV": 1.09}, "film": {"formula": "MoSe2", "space_group": "P6_3/mmc", "lattice_lengths_A": [3.31, 3.31, 13.126], "face": "(0001)", "cells_in_the_ending": 1, "outer_planes_before_relaxing": "Se, Mo at 1.7 Å", "on_the_relaxed_bare_face": "each element's outermost atom lies at a depth of 0.0 Å for Se and 1.6 Å for Mo", "note": "The lattice lengths are the unstrained crystal's, and the bare levels the strained film's.", "hse06_gap_eV": 1.4, "r2scan_rvv10_gap_without_spin_orbit_coupling_eV": 1.0, "spin_orbit_coupling_included": true, "bare_ionisation_energy_eV": 5.51, "bare_electron_affinity_eV": 4.11}, "fit": "4 cells of MoSe₂(0001) on 3 of La₂O₃(0001), with [2-1-10] along [1-100], in 40.0 Å² and 93 atoms; the film is strained by +2.7% and +2.7% in the plane and −1.1% along its normal", "values": {"valence_offset_eV": 0.9, "conduction_offset_eV": -2.97, "work_of_separation_J_per_m2": 0.36, "shortest_distance_across_A": 3.16, "interface_dipole_eV": 0.05, "alignment": "straddling (type I), with the lower conduction edge in MoSe₂ and the higher valence edge in MoSe₂"}, "standard_errors": {}, "definitions": {"valence_offset_eV": "The film's valence edge less the substrate's.", "conduction_offset_eV": "The film's conduction edge less the substrate's.", "work_of_separation_J_per_m2": "The energy to part the interface into two relaxed slabs, with the film still strained.", "shortest_distance_across_A": "The shortest distance between an atom of the substrate and one of the film.", "interface_dipole_eV": "How far joining raises the film's levels against the substrate's, from where a common vacuum level puts them."}, "search": ["the learned potential PET-MAD, with D3's dispersion, relaxed 32 placings, and has a work of separation of 0.58 J/m² for this one", "La₂O₃ ends, before relaxing and in one cell of its face, in O, La at 0.7 Å, O at 2.1 Å", "MoSe₂ ends, before relaxing and in one cell of its face, in Se, Mo at 1.7 Å"], "other_endings": [], "bonding": "shortest distance across 3.16 Å (Se–O, the film's atom first); contacts within 1.17 times their covalent radii and 0.7 Å of both atoms' shortest: Se–La 7.5 per nm² at 3.67–3.68 Å", "structure": {"cell_A": [[0.0, 6.797, 0.0], [-5.886, -3.398, 0.0], [0.0, 0.0, 56.0]], "symbols": "O La O La O O La O La O O La O La O O La O La O O La O La O O La O La O O La O La O O La O La O O La O La O Se Mo Se Se Mo Se Se Mo Se Se Mo Se Se Mo Se Se Mo Se Se Mo Se Se Mo Se Se Mo Se Se Mo Se Se Mo Se Se Mo Se Se Mo Se Se Mo Se Se Mo Se Se Mo Se", "substrate_atoms": 45, "positions_from_the_learned_potential_A": [[-3.93, 2.26, 6.99], [-1.96, 1.13, 7.62], [-3.92, 0.01, 9.16], [-3.93, 2.26, 10.65], [-1.96, 1.13, 11.32], [-3.92, 2.27, 13.09], [-1.96, 1.13, 13.75], [-3.92, 0.0, 15.24], [-3.92, 2.27, 16.73], [-1.96, 1.13, 17.39], [-3.99, 2.22, 19.15], [-1.97, 1.13, 19.84], [-3.63, -0.18, 21.31], [-3.84, 2.33, 22.87], [-1.96, 1.14, 23.54], [-0.0, 2.26, 6.99], [-3.93, 4.53, 7.62], [-5.88, -3.39, 9.16], [-0.0, 2.26, 10.65], [-3.92, 4.53, 11.32], [-0.0, 2.27, 13.09], [-3.92, -2.27, 13.75], [0.0, 0.0, 15.24], [-0.0, 2.27, 16.73], [-3.92, -2.27, 17.39], [-0.01, 2.34, 19.15], [-3.93, -2.26, 19.83], [-5.88, -3.04, 21.31], [-0.0, 2.17, 22.86], [-3.93, -2.26, 23.57], [-1.96, 5.66, 6.99], [-0.0, 4.53, 7.62], [-1.96, 3.4, 9.16], [-1.96, 5.66, 10.65], [-5.88, 1.13, 11.32], [-1.96, 5.66, 13.09], [-0.0, 4.53, 13.75], [-1.96, 3.4, 15.24], [-1.96, 5.66, 16.73], [-0.0, 4.53, 17.39], [-1.89, 5.63, 19.16], [-5.89, 1.13, 19.9], [-2.27, 3.23, 21.32], [-2.06, -1.08, 22.87], [-0.0, 4.54, 22.68], [-1.95, 4.55, 49.01], [-2.93, -0.54, 47.38], [-1.95, 4.55, 45.76], [-2.93, -0.55, 42.53], [-1.95, 4.55, 40.89], [-2.93, -0.55, 39.26], [-1.95, 4.55, 36.04], [-2.93, -0.55, 34.4], [-1.95, 4.55, 32.77], [-2.93, -0.56, 29.56], [-1.95, 4.54, 27.93], [-2.92, -0.55, 26.32], [-1.95, 1.15, 49.01], [-2.93, 2.85, 47.38], [-1.95, 1.15, 45.76], [-2.93, 2.85, 42.53], [-1.95, 1.15, 40.89], [-2.93, 2.85, 39.26], [-1.95, 1.15, 36.04], [-2.93, 2.85, 34.4], [-1.95, 1.15, 32.77], [-2.93, 2.85, 29.56], [-1.95, 1.15, 27.94], [-2.93, 2.84, 26.32], [-4.9, 2.85, 49.01], [-5.88, -2.24, 47.38], [-4.9, 2.85, 45.76], [-5.88, -2.25, 42.53], [-4.89, 2.85, 40.89], [-5.87, -2.25, 39.26], [-4.9, 2.85, 36.04], [-5.88, -2.25, 34.4], [-4.9, 2.85, 32.77], [-5.87, -2.25, 29.56], [-4.89, 2.85, 27.93], [-5.88, -2.25, 26.32], [-4.9, -0.55, 49.01], [-5.88, 1.15, 47.38], [-4.9, -0.54, 45.76], [-5.88, 1.15, 42.53], [-4.89, -0.55, 40.89], [-5.87, 1.15, 39.26], [-4.9, -0.55, 36.04], [-5.88, 1.15, 34.4], [-4.9, -0.55, 32.77], [-5.87, 1.15, 29.56], [-4.89, -0.55, 27.93], [-5.87, 1.15, 26.3]], "relaxed_positions_A": [[-3.93, 2.26, 6.99], [-1.96, 1.13, 7.62], [-3.92, 0.01, 9.16], [-3.93, 2.26, 10.65], [-1.96, 1.13, 11.32], [-3.92, 2.27, 13.09], [-1.96, 1.13, 13.75], [-3.92, 0.0, 15.24], [-3.92, 2.27, 16.73], [-1.96, 1.13, 17.39], [-3.95, 2.25, 19.17], [-1.96, 1.13, 19.82], [-3.82, -0.07, 21.31], [-3.88, 2.29, 22.82], [-1.96, 1.13, 23.48], [-0.0, 2.26, 6.99], [-3.93, 4.53, 7.62], [-5.88, -3.39, 9.16], [-0.0, 2.26, 10.65], [-3.92, 4.53, 11.32], [0.0, 2.27, 13.09], [-3.92, -2.27, 13.75], [0.0, 0.0, 15.24], [0.0, 2.27, 16.73], [-3.92, -2.27, 17.39], [-0.0, 2.3, 19.17], [-3.92, -2.27, 19.82], [-5.88, -3.27, 21.31], [0.0, 2.22, 22.81], [-3.92, -2.26, 23.51], [-1.96, 5.66, 6.99], [-0.0, 4.53, 7.62], [-1.96, 3.4, 9.16], [-1.96, 5.66, 10.65], [-5.88, 1.13, 11.32], [-1.96, 5.66, 13.09], [0.0, 4.53, 13.75], [-1.96, 3.4, 15.24], [-1.96, 5.66, 16.73], [0.0, 4.53, 17.39], [-1.93, 5.65, 19.17], [-5.89, 1.13, 19.85], [-2.08, 3.35, 21.31], [-2.01, -1.11, 22.81], [-0.0, 4.53, 23.18], [-1.95, 4.55, 49.03], [-2.93, -0.55, 47.4], [-1.95, 4.55, 45.78], [-2.93, -0.55, 42.55], [-1.95, 4.54, 40.92], [-2.93, -0.55, 39.28], [-1.95, 4.54, 36.06], [-2.93, -0.55, 34.43], [-1.95, 4.55, 32.79], [-2.93, -0.56, 29.59], [-1.95, 4.54, 27.96], [-2.93, -0.55, 26.33], [-1.95, 1.15, 49.03], [-2.93, 2.85, 47.4], [-1.95, 1.15, 45.78], [-2.93, 2.84, 42.55], [-1.95, 1.15, 40.92], [-2.93, 2.84, 39.28], [-1.95, 1.15, 36.06], [-2.93, 2.85, 34.43], [-1.95, 1.15, 32.79], [-2.93, 2.85, 29.59], [-1.95, 1.15, 27.96], [-2.93, 2.84, 26.33], [-4.89, 2.85, 49.03], [-5.88, -2.25, 47.4], [-4.9, 2.85, 45.78], [-5.87, -2.25, 42.55], [-4.89, 2.85, 40.92], [-5.87, -2.25, 39.28], [-4.89, 2.84, 36.06], [-5.87, -2.25, 34.43], [-4.89, 2.85, 32.79], [-5.87, -2.25, 29.59], [-4.89, 2.85, 27.96], [-5.88, -2.25, 26.33], [-4.89, -0.55, 49.03], [-5.88, 1.15, 47.4], [-4.9, -0.55, 45.78], [-5.87, 1.15, 42.55], [-4.89, -0.55, 40.92], [-5.87, 1.15, 39.28], [-4.89, -0.55, 36.06], [-5.87, 1.15, 34.43], [-4.89, -0.55, 32.79], [-5.87, 1.15, 29.58], [-4.89, -0.56, 27.96], [-5.87, 1.15, 26.34]], "largest_force_eV_per_A": 0.051}, "run_times": ["structure search with the learned potential PET-MAD and D3 (93 atoms): 79 s on 16 vCPUs (Intel Xeon).", "r²SCAN+rVV10 potentials and edges of a bulk crystal in our DFT code, 2 runs (5 to 6 atoms): 5 to 6 s each on 16 vCPUs (AMD EPYC).", "HSE06 band edges of a bulk crystal in our DFT code, 2 runs (5 to 6 atoms): 7 to 9 s each on 16 vCPUs (AMD EPYC).", "r²SCAN+rVV10 relaxation of a slab in our DFT code, 3 runs (45 to 93 atoms): 53 to 655 s each on 16 vCPUs (AMD EPYC).", "r²SCAN+rVV10 single point of a slab in our DFT code, 3 runs (45 to 93 atoms): 18 to 147 s each on 16 vCPUs (AMD EPYC)."]}